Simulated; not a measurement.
{"material": "amorphous Si₄₉Sr₄₂Al₉ oxide", "family": "silicate, aluminate and oxynitride glasses", "design": {"Al": 9, "Mg": 0, "Sr": 42, "La": 0, "Y": 0, "Sc": 0, "Ta": 0, "Ti": 0, "nitrogen": 0}, "nominal_atomic_percent": {"Si": 19.33, "Sr": 16.57, "Al": 3.55, "O": 60.55}, "method": "One small cell of this glass, which a learned potential quenched from the melt. r²SCAN in the DFT code relaxed the atoms without spin, in a cell whose volume the potential had set, and HSE06 was run on the result. A gap lies between a cell's highest filled and lowest empty levels at Γ, so tail and defect states count. The formation energy is from the elements' crystals and O₂ and N₂ molecules, with no correction. The quench is many orders of magnitude faster than any real melt's, and the glass has no hydrogen or pores, so a deposited film may be denser or lighter. This composition may crystallise or unmix when it is really melted.", "check_against_measurements": "None of these values has been checked against measurements.", "atoms_in_the_cell": {"Al": 2, "O": 49, "Si": 16, "Sr": 14}, "shows_crystalline_order": false, "formation_energy_ev_per_atom": -3.144, "r2scan_gap_ev": 4.258, "hse06_gap_ev": 5.315, "relaxation": {"converged": true, "steps": 6, "energy_change_ev": -0.121, "largest_force_left_ev_per_angstrom": 0.05}, "structure_from_the_learned_potential": {"cubic_cell_side_angstrom": 10.704, "positions_angstrom": {"Al": [[6.02, 4.267, 8.873], [2.119, 1.327, 10.177]], "O": [[7.207, 5.442, 8.569], [7.981, 8.958, 1.223], [4.96, 7.57, 7.325], [0.587, 5.262, 0.669], [6.761, 8.911, 8.948], [9.089, 9.249, 3.644], [8.95, 1.317, 9.397], [6.317, 2.937, 2.851], [1.559, 2.675, 0.519], [0.508, 3.747, 3.533], [1.743, 9.261, 6.763], [6.194, 8.423, 3.142], [5.474, 8.985, 0.637], [0.872, 8.847, 9.801], [9.599, 10.119, 6.094], [7.069, 2.449, 5.385], [2.191, 4.442, 9.364], [3.473, 2.117, 9.372], [0.202, 7.946, 5.053], [4.591, 2.94, 4.888], [2.02, 0.032, 0.635], [6.734, 2.676, 8.93], [10.133, 2.545, 7.22], [2.086, 8.204, 1.431], [9.48, 6.662, 8.555], [4.456, 10.18, 9.183], [6.655, 0.46, 10.357], [8.838, 5.374, 6.3], [4.528, 4.054, 7.867], [10.505, 9.646, 1.397], [7.754, 2.75, 0.617], [7.574, 7.555, 6.887], [3.494, 0.869, 5.965], [4.816, 4.331, 10.256], [2.788, 7.719, 4.594], [1.951, 6.725, 6.857], [10.415, 3.579, 9.595], [0.823, 1.191, 8.971], [6.102, 4.968, 4.512], [2.979, 4.774, 3.448], [2.477, 2.098, 3.803], [0.703, 10.462, 4.176], [8.719, 1.731, 2.941], [4.716, 0.56, 3.627], [8.436, 4.405, 2.589], [6.634, 6.6, 1.279], [6.291, 9.858, 6.529], [9.608, 7.166, 2.202], [1.923, 3.848, 5.777]], "Si": [[6.26, 8.495, 7.365], [3.664, 3.719, 9.236], [5.798, 9.814, 9.954], [10.218, 2.151, 8.761], [3.84, 1.51, 4.553], [10.298, 9.496, 4.802], [1.035, 4.032, 10.523], [6.111, 3.35, 4.479], [6.561, 8.169, 1.59], [1.235, 9.267, 0.59], [7.896, 2.932, 2.263], [7.505, 1.787, 10.032], [9.346, 8.731, 2.083], [8.267, 6.209, 7.577], [1.735, 7.959, 5.807], [1.991, 3.682, 4.167]], "Sr": [[5.202, 1.185, 7.518], [0.454, 5.013, 7.399], [0.445, 1.384, 2.416], [1.219, 0.879, 6.382], [9.319, 3.287, 5.04], [8.849, 5.668, 0.337], [1.144, 6.347, 2.763], [4.991, 4.925, 1.968], [3.967, 5.617, 5.831], [7.084, 0.005, 4.371], [3.756, 9.191, 2.934], [2.971, 8.295, 8.619], [9.629, 9.134, 8.371], [7.892, 6.569, 4.161]]}}, "structure_relaxed_by_dft": {"cubic_cell_side_angstrom": 10.704, "positions_angstrom": {"Al": [[6.023, 4.259, 8.842], [2.128, 1.336, 10.224]], "O": [[7.207, 5.42, 8.5], [7.973, 8.956, 1.246], [4.98, 7.528, 7.343], [0.613, 5.293, 0.685], [6.814, 8.894, 8.906], [9.084, 9.276, 3.635], [8.975, 1.349, 9.44], [6.307, 2.939, 2.87], [1.591, 2.701, 0.557], [0.464, 3.709, 3.543], [1.694, 9.275, 6.772], [6.142, 8.435, 3.126], [5.493, 8.952, 0.585], [0.899, 8.854, 9.805], [9.573, 10.179, 6.079], [7.037, 2.438, 5.396], [2.234, 4.454, 9.408], [3.475, 2.101, 9.383], [0.157, 7.977, 5.08], [4.565, 2.978, 4.876], [2.029, 0.03, 0.664], [6.749, 2.667, 8.923], [10.157, 2.544, 7.258], [2.09, 8.219, 1.466], [9.477, 6.639, 8.523], [4.502, 10.135, 9.139], [6.681, 0.439, 10.324], [8.874, 5.338, 6.274], [4.516, 4.023, 7.868], [10.508, 9.644, 1.403], [7.732, 2.744, 0.635], [7.594, 7.524, 6.83], [3.502, 0.886, 5.951], [4.846, 4.31, 10.26], [2.722, 7.728, 4.594], [1.919, 6.736, 6.857], [10.446, 3.589, 9.628], [0.839, 1.2, 9.012], [6.098, 4.973, 4.509], [2.94, 4.779, 3.425], [2.449, 2.1, 3.817], [0.698, 10.488, 4.19], [8.704, 1.749, 2.964], [4.72, 0.596, 3.618], [8.42, 4.419, 2.575], [6.645, 6.594, 1.297], [6.275, 9.815, 6.478], [9.609, 7.178, 2.21], [1.896, 3.9, 5.755]], "Si": [[6.282, 8.457, 7.332], [3.686, 3.696, 9.252], [5.84, 9.78, 9.912], [10.247, 2.159, 8.792], [3.833, 1.54, 4.539], [10.276, 9.525, 4.802], [1.057, 4.052, 10.557], [6.089, 3.357, 4.496], [6.549, 8.169, 1.589], [1.244, 9.268, 0.599], [7.873, 2.942, 2.282], [7.512, 1.789, 10.039], [9.344, 8.744, 2.09], [8.283, 6.183, 7.529], [1.694, 7.973, 5.82], [1.956, 3.687, 4.153]], "Sr": [[5.238, 1.143, 7.472], [0.471, 5.005, 7.424], [0.42, 1.388, 2.412], [1.234, 0.901, 6.374], [9.301, 3.221, 5.092], [8.86, 5.687, 0.357], [1.144, 6.394, 2.807], [4.982, 4.906, 1.999], [3.927, 5.621, 5.813], [7.06, 10.703, 4.34], [3.716, 9.241, 2.987], [2.985, 8.281, 8.593], [9.708, 9.095, 8.289], [7.91, 6.524, 4.128]]}}, "run_times": ["a learned potential's quench at 7 K/ps in LAMMPS, 4 melts to a run, 4 runs (398 atoms): 3,507 to 3,582 s each on 4 vCPUs (AMD EPYC).", "a learned potential's quench of 6 small cells in LAMMPS (79 atoms): 247 s on 4 vCPUs (AMD EPYC).", "r²SCAN relaxation, 6 runs (79 to 81 atoms): 28 to 71 s each on 16 vCPUs (AMD EPYC, Intel Xeon).", "r²SCAN single point, 6 runs (79 to 81 atoms): 12 to 20 s each on 16 vCPUs (Intel Xeon).", "HSE06 single point, 6 runs (79 to 81 atoms): 19 to 35 s each on 16 vCPUs (AMD EPYC, Intel Xeon)."]}